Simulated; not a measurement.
{"series": "Defects on a site of Al in zinc-blende AlAs, at the charge +1", "what_changes": "the guest", "about": "These values are gathered from the members' own records, and the series may have further members that aren't given here. A pair of members is compared in the methods that have both. The methods disagree on it if two put it in opposite orders, each by more than any stated margin, and it's otherwise too close to tell if one is within that margin. Signs are counted likewise. A percentage is null where the mean size is within the margin. Agreement between methods doesn't show that they're right.", "quantities": [{"quantity": "the relaxation volume with the Fermi level tied to the conduction band's edge, in Å³", "methods_and_checks": ["Plane-wave PAW DFT, from supercells' stresses, with each method on its own lattice. Against measurements, and as a share of their mean size, HSE06 missed the volumes of 12 dopants in Si, Ge, GaAs and diamond by 20% on average, the pressure shifts of 16 levels in Si, Ge, GaAs and InP by 19%, and the traceless dipoles of 6 defects in Si and diamond by 26%, with every clear sign right. Most of those levels' shifts are largely the band's own. No other host was checked, and so no oxide or nitride."], "members": [{"member": "As on a site of Al", "HSE06": 1.9, "DD-r²SCAN": 2.5, "r²SCAN": 2.7}, {"member": "Cr on a site of Al", "HSE06": -3.0, "DD-r²SCAN": -2.8, "r²SCAN": -3.9}, {"member": "Ge on a site of Al", "HSE06": -3.4, "DD-r²SCAN": -3.2, "r²SCAN": -2.9}, {"member": "Mn on a site of Al", "HSE06": 0.3, "DD-r²SCAN": 0.0, "r²SCAN": -2.1}, {"member": "Si on a site of Al", "HSE06": -7.7, "DD-r²SCAN": -7.2, "r²SCAN": -7.1}, {"member": "Sn on a site of Al", "HSE06": 6.1, "DD-r²SCAN": 6.5, "r²SCAN": 6.8}, {"member": "Ti on a site of Al", "HSE06": -0.2, "DD-r²SCAN": 0.5, "r²SCAN": 0.5}, {"member": "a vacancy of Al", "note": "The search met a lower arrangement of the same atoms, as another defect or with the host rebuilt, so this one is only metastable.", "HSE06": 2.2, "DD-r²SCAN": 2.0, "r²SCAN": -1.7}], "agreement": {"margin": 0.7, "all methods": {"on_each_member's_sign": {"agree": 5, "disagree": 1, "too_close_to_tell": 2}, "on_each_pair's_order": {"agree": 23, "disagree": 1, "too_close_to_tell": 4}}, "DD-r²SCAN against HSE06": {"on_each_member's_sign": {"agree": 6, "disagree": 0, "too_close_to_tell": 2}, "on_each_pair's_order": {"agree": 25, "disagree": 0, "too_close_to_tell": 3}, "mean_difference": 0.263, "mean_absolute_difference_as_percent_of_the_mean_size": 12.5, "mean_absolute_difference_in_changes_between_members_as_percent_of_their_mean_size": 8.7}, "r²SCAN against HSE06": {"on_each_member's_sign": {"agree": 5, "disagree": 1, "too_close_to_tell": 2}, "on_each_pair's_order": {"agree": 23, "disagree": 1, "too_close_to_tell": 4}, "mean_difference": -0.487, "mean_absolute_difference_as_percent_of_the_mean_size": 42.3, "mean_absolute_difference_in_changes_between_members_as_percent_of_their_mean_size": 38.1}}}]}